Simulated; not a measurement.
{"formula": "Cm2Br3", "space_group": "C2/m", "property": "effective masses", "method": {"name": "r²SCAN+rVV10 without spin–orbit coupling or phonons, as the bare bands' conductivity masses, averaged over each edge's carriers at 300 K", "program": "The DFT code and BoltzTraP2 26.3.1"}, "notes": ["A carrier's mass is the harmonic mean over directions.", "The distance to the next band is the least at one k-point, among the states within 0.1 eV of the edge.", "The moments are held in their order, which a real crystal may have lost at 300 K. Another order, even of nearly the same energy, can halve or double a heavy mass.", "In reality an actinide's 5f bands are much changed by spin–orbit coupling and by correlation, which are left out, so the figures for any edge that is made of them are only a rough guide.", "Coordinates of k are in the reciprocal axes of the conventional cell.", "The remaining notes are on the crystal's structure and ground state.", "Nearly all the compounds of Cm from which the hull is built are copies of like elements' compounds, so a missing competing phase is likelier than usual.", "r²SCAN+rVV10 can choose the wrong magnetic order, or give one to a crystal that really has none."], "caution": "Some of these results are doubtful; see the notes after them.", "structure": {"cell": {"a": 16.273, "b": 3.979, "c": 10.764, "beta": 118.43}, "sites": [["Cm", "4i", 0.0827, 0, 0.4438], ["Cm", "4i", 0.3674, 0, 0.2128], ["Br", "4i", 0.1584, 0, 1.0135], ["Br", "4i", 0.271, 0, 0.381], ["Br", "4i", 0.4504, 0, 0.7794]], "relaxed_in": "r²SCAN+rVV10", "starting_structure": "a guess, made by putting other elements into another crystal's structure, with its cell estimated from like compounds, by learned potentials and a fit to DFT's volumes"}, "values": {"electron_mass_mₑ": 5.3, "electron_masses_by_direction_mₑ": {"along b": 2.9, "at 6° from c": 6.9, "at 6° from the normal to the bc plane": 13}, "electron_density_of_states_mass_mₑ": 5.7, "effective_density_of_conduction_states_at_300_K_per_cm3": 3.4e+20, "conduction_bottom_at": "near k = (0, 0.43, 0)", "distance_to_the_next_conduction_band_of_its_spin_eV": 0.1, "hole_mass_mₑ": 5.4, "hole_masses_by_direction_mₑ": {"along b": 2.7, "at 12° from a": 7.7, "at 12° from the normal to the ab plane": 16}, "hole_density_of_states_mass_mₑ": 6.3, "effective_density_of_valence_states_at_300_K_per_cm3": 4e+20, "valence_top_at": "near k = (0, 0.33, 0.45)", "distance_to_the_next_valence_band_of_its_spin_eV": 0.21}, "ground_state": {"method": "r²SCAN+rVV10", "program": "dft", "energy_above_hull_meV_per_atom": 35, "magnetic_order": "antiferromagnetic"}, "notes_on_the_results": {"notes": ["The remaining notes are on the crystal's structure and ground state.", "The crystal's relaxation moved far from the starting structure.", "The crystal's strongest bonds, judged by their lengths, formed layers before its relaxation, and now form a three-dimensional network.", "At its size, the gap in r²SCAN+rVV10 is typically 20 to 40% too narrow, by our tests, and can be under half the real one."], "on_the_method": {"known_error": "We have no test on magnets or on bands as narrow as its electrons' and holes', whose masses depend strongly on the functional, and whose real carriers often hop as small polarons."}}, "run_times": {"this_property": ["r²SCAN+rVV10 single point with band energies, 6 runs (10 atoms, 144 k-points, spin-polarised): from 98 s (bands at 253 k-points) to 4.0 min (bands at 320 k-points) on 16 vCPUs, summing to 15 min.", "BoltzTraP2, band interpolation and Boltzmann transport (10 atoms, 22 bands, 312 irreducible k-points): 11 s on 4 vCPUs (Intel Xeon).", "Together these used 4.0 vCPU-hours."]}}